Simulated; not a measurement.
{"material": "F-43m GaSb(110) on F-43m CdSe(110)", "family": "junctions of semiconductors and insulators", "design": {"substrate": "CdSe F-43m", "film": "GaSb", "fit": 1}, "method": "One abrupt interface between two stoichiometric slabs in vacuum, at 0 K, with the film strained to the substrate. Indices are on the axes of each space group's standard setting. Each crystal was relaxed beforehand in r²SCAN+rVV10 in VASP. The learned potential PET-MAD ranked its faces and endings, and with D3 chose the arrangement, and but for magnetic metals and some other magnets set the film's thinning and inner displacements and each slab's far face, which DFT holds as they are. r²SCAN+rVV10 in our DFT code (PAW, 480 eV, dipole correction) relaxed up to 6 Å on each side of the interface, and the same atoms of each slab alone, for up to three pairs of endings. The values are those of the pair with the highest work of separation less the cost of its two cuts, which is the potential's less what the bare slabs gain in DFT. Band edges are those of the unstrained bulk crystals in HSE06, plus any spin–orbit shift from r²SCAN in VASP, lined up by the atoms' potentials in each slab's middle, and followed to the interface along any field there.", "check_against_measurements": {"summary": "The valence offsets were compared with published measurements on 103 pairs, whatever face was measured, and the conduction offsets on 40, many of them derived from measured gaps. They were 0.91 and 0.93 eV off (root mean square). Half of the valence offsets were within 0.38 eV, but 19 missed by over 1 eV, and the worst by 3.9 eV. Sorted afterwards, those with a face that is said to be made neutral by a partly filled plane, or with a warning of a field, did no better than predicting no change, and those with a gap of over 6 eV were about 1.2 eV off. The work and the dipole are unchecked. About a fifth of the library was added after this comparison: most of its magnets, ordered alloys and semimetals, every crystal of over 24 atoms, and those with Pr, Nd or a noble gas.", "properties": {"valence offset": {"bar": "missed, with a mean error in a change of 0.92 eV, against a bar of 0.35 and 1.76 for predicting no change", "least_change_taken_as_resolved": "0.95 eV"}, "conduction offset": {"bar": "missed, with a mean error in a change of 0.70 eV, against a bar of 0.35 and 1.42 for predicting no change", "least_change_taken_as_resolved": "0.95 eV"}}}, "known_limit": "Our DFT code often warns that a k-mesh, which is shifted off Γ, lacks the crystal's symmetry. For 107 bulk crystals with that warning, the HSE06 gaps were within 0.1 eV of VASP's. Its effect on the slabs is untested.", "warnings": ["Nothing tests how far the two crystals would react in time, or whether this interface could be grown. Other faces, endings or oxygen contents can give very different values."], "caution": "Some of these results are doubtful; see the notes after them.", "substrate": {"formula": "CdSe", "space_group": "F-43m", "lattice_lengths_A": [6.111, 6.111, 6.111], "face": "(110)", "cells_in_the_ending": 1, "outer_planes_before_relaxing": "CdSe, CdSe at 2.2 Å", "on_the_relaxed_bare_face": "each element's outermost atom lies at a depth of 0.0 Å for Se and 0.7 Å for Cd", "hse06_gap_eV": 1.39, "r2scan_rvv10_gap_without_spin_orbit_coupling_eV": 1.01, "spin_orbit_coupling_included": true, "bare_ionisation_energy_eV": 6.18, "bare_electron_affinity_eV": 4.79}, "film": {"formula": "GaSb", "space_group": "F-43m", "lattice_lengths_A": [6.11, 6.11, 6.11], "face": "(110)", "cells_in_the_ending": 1, "outer_planes_before_relaxing": "GaSb, GaSb at 2.2 Å", "on_the_relaxed_bare_face": "each element's outermost atom lies at a depth of 0.0 Å for Sb and 0.8 Å for Ga", "note": "The lattice lengths are the unstrained crystal's, and the bare levels the strained film's.", "hse06_gap_eV": 0.61, "r2scan_rvv10_gap_without_spin_orbit_coupling_eV": 0.49, "spin_orbit_coupling_included": true, "bare_ionisation_energy_eV": 4.56, "bare_electron_affinity_eV": 3.95}, "fit": "1 cell of GaSb(110) on 1 of CdSe(110), with [1-10] along [1-10], in 26.4 Å² and 44 atoms; the film is strained by +0.0% and +0.0% in the plane and +0.1% along its normal", "values": {"valence_offset_eV": 1.42, "conduction_offset_eV": 0.65, "work_of_separation_J_per_m2": 1.11, "shortest_distance_across_A": 2.48, "interface_dipole_eV": -0.2, "alignment": "a broken gap (type III), with the lower conduction edge in CdSe and the higher valence edge in GaSb"}, "standard_errors": {"valence_offset_eV": 0.2, "conduction_offset_eV": 0.2, "interface_dipole_eV": 0.2}, "definitions": {"valence_offset_eV": "The film's valence edge less the substrate's.", "conduction_offset_eV": "The film's conduction edge less the substrate's.", "work_of_separation_J_per_m2": "The energy to part the interface into two relaxed slabs, with the film still strained.", "shortest_distance_across_A": "The shortest distance between an atom of the substrate and one of the film.", "interface_dipole_eV": "How far joining raises the film's levels against the substrate's, from where a common vacuum level puts them.", "standard_errors": "Rough allowances for tied endings, a field in a slab, charge in r²SCAN's bands or a semimetal's gap on the k-mesh. They aren't statistical, and leave out the method's own error."}, "search": ["the learned potential PET-MAD, with D3's dispersion, relaxed 32 placings, and has a work of separation of 1.10 J/m² for this one", "CdSe ends, before relaxing and in one cell of its face, in CdSe, CdSe at 2.2 Å", "GaSb ends, before relaxing and in one cell of its face, in GaSb, GaSb at 2.2 Å"], "other_endings": [], "bonding": "shortest distance across 2.48 Å (Ga–Se, the film's atom first); contacts within 1.17 times their covalent radii and 0.7 Å of both atoms' shortest: Ga–Se 3.8 per nm² at 2.48 Å, Sb–Cd 3.8 per nm² at 2.76 Å", "structure": {"cell_A": [[4.321, 0.0, 0.0], [0.0, 6.111, 0.0], [0.0, 0.0, 60.48]], "symbols": "Cd Se Cd Se Cd Se Cd Se Cd Se Cd Se Cd Se Cd Se Cd Se Cd Se Cd Se Ga Sb Ga Sb Ga Sb Ga Sb Ga Sb Ga Sb Ga Sb Ga Sb Ga Sb Ga Sb Ga Sb", "substrate_atoms": 22, "positions_from_the_learned_potential_A": [[0.0, 0.48, 8.08], [2.17, 1.69, 7.35], [2.17, 3.07, 9.57], [0.0, 4.6, 9.74], [0.01, 0.04, 11.9], [2.16, 1.57, 11.81], [2.16, 3.06, 14.01], [0.0, 4.58, 14.01], [0.0, 0.0, 16.17], [2.16, 1.53, 16.17], [2.16, 3.06, 18.33], [0.0, 4.58, 18.33], [0.0, 0.0, 20.49], [2.16, 1.53, 20.49], [2.16, 3.06, 22.65], [0.0, 4.58, 22.65], [4.31, 0.02, 24.76], [2.15, 1.54, 24.83], [2.14, 3.09, 26.96], [4.3, 4.61, 26.93], [4.29, 6.02, 29.16], [2.13, 1.5, 29.14], [2.11, 3.12, 52.35], [4.27, 4.4, 53.13], [4.28, 5.69, 50.79], [2.12, 1.12, 50.67], [2.12, 2.68, 48.52], [4.28, 4.22, 48.56], [4.28, 5.72, 46.38], [2.12, 1.14, 46.38], [2.12, 2.67, 44.22], [4.28, 4.2, 44.22], [4.28, 5.72, 42.06], [2.12, 1.14, 42.06], [2.12, 2.67, 39.89], [4.28, 4.2, 39.89], [4.28, 5.72, 37.73], [2.12, 1.14, 37.73], [2.12, 2.66, 35.56], [4.28, 4.19, 35.59], [4.29, 5.71, 33.44], [2.13, 1.13, 33.4], [2.13, 2.75, 31.28], [4.29, 4.25, 31.28]], "relaxed_positions_A": [[0.0, 0.48, 8.08], [2.17, 1.69, 7.35], [2.17, 3.07, 9.57], [0.0, 4.6, 9.74], [0.01, 0.04, 11.9], [2.16, 1.57, 11.81], [2.16, 3.06, 14.01], [0.0, 4.58, 14.01], [0.0, 0.0, 16.17], [2.16, 1.53, 16.17], [2.16, 3.06, 18.33], [0.0, 4.58, 18.33], [0.0, 0.0, 20.49], [2.16, 1.53, 20.49], [2.16, 3.06, 22.65], [0.0, 4.58, 22.65], [4.31, 0.03, 24.78], [2.15, 1.55, 24.82], [2.14, 3.09, 26.98], [4.3, 4.6, 26.92], [4.3, 6.03, 29.17], [2.13, 1.5, 29.13], [2.12, 3.13, 52.35], [4.28, 4.41, 53.13], [4.29, 5.69, 50.79], [2.13, 1.13, 50.66], [2.13, 2.68, 48.52], [4.29, 4.22, 48.56], [4.29, 5.73, 46.38], [2.13, 1.14, 46.38], [2.13, 2.67, 44.22], [4.29, 4.2, 44.22], [4.29, 5.73, 42.05], [2.13, 1.14, 42.05], [2.13, 2.67, 39.89], [4.29, 4.2, 39.89], [4.29, 5.73, 37.73], [2.13, 1.14, 37.73], [2.13, 2.66, 35.56], [4.29, 4.19, 35.59], [4.29, 5.71, 33.44], [2.13, 1.13, 33.39], [2.13, 2.75, 31.28], [4.29, 4.24, 31.27]], "largest_force_eV_per_A": 0.025}, "notes_on_the_results": {"warnings": ["In r²SCAN's narrower gaps the two crystals' bands overlap, so charge that passes between them may make the offsets too small."]}, "run_times": ["structure search with the learned potential PET-MAD and D3 (44 atoms): 115 s on 16 vCPUs (AMD EPYC).", "r²SCAN+rVV10 potentials and edges of a bulk crystal in our DFT code, 2 runs (2 atoms): 4 to 6 s each on 16 vCPUs (AMD EPYC, Intel Xeon).", "HSE06 band edges of a bulk crystal in our DFT code, 2 runs (2 atoms): 8 to 11 s each on 16 vCPUs (AMD EPYC, Intel Xeon).", "r²SCAN+rVV10 relaxation of a slab in our DFT code, 3 runs (22 to 44 atoms): 31 to 146 s each on 16 vCPUs (AMD EPYC, Intel Xeon).", "r²SCAN+rVV10 single point of a slab in our DFT code, 3 runs (22 to 44 atoms): 18 to 80 s each on 16 vCPUs (AMD EPYC, Intel Xeon)."]}